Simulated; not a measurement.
{"material": "Cmcm ScGe₂(010) on Cmc2₁ SrBi₂Ta₂O₉(100)", "family": "metals on semiconductors and insulators", "design": {"substrate": "SrBi2Ta2O9", "film": "ScGe2", "fit": 1}, "method": "One abrupt interface between two stoichiometric slabs in vacuum, at 0 K, with the film strained to the substrate. Indices are on the axes of each space group's standard setting. Each crystal was relaxed beforehand in r²SCAN+rVV10 in VASP. The learned potential PET-MAD ranked its faces and endings, and with D3 chose the arrangement, and but for magnetic metals and some other magnets set the film's thinning and inner displacements and each slab's far face, which DFT holds as they are. r²SCAN+rVV10 in our DFT code (PAW, 480 eV, dipole correction) relaxed up to 6 Å on each side of the interface, and the same atoms of each slab alone, for up to three pairs of endings. The values are those of the pair with the highest work of separation less the cost of its two cuts, which is the potential's less what the bare slabs gain in DFT. Band edges are those of the unstrained bulk crystals in HSE06, plus any spin–orbit shift from r²SCAN in VASP, lined up by the atoms' potentials in each slab's middle, and followed to the interface along any field there.", "check_against_measurements": {"summary": "The barriers were compared with published measurements on 249 pairs, whatever face was measured and with a pair's two barriers related by its measured gap, and were 0.45 eV off for electrons and 0.53 for holes (root mean square), with the largest misses on wide gaps. Their differences between two substrates under one metal beat predicting none, though for electrons only narrowly without the gaps of over 5 eV, but those between two metals on one substrate didn't: they were 0.44 eV off against 0.38, though 70% of those measured at 0.2 eV or more had the right sign. The works were compared with those of 62 pairs, mostly from liquid drops on ceramics or glass and then raised by 28% (the median by which the solid metals' calculated surface energies exceed their liquids' measured surface tensions), and were 0.76 J/m² too high on average, most of all on nitrides, SiC and diamond, and their differences were worse than predicting none (1.04 against 0.54 J/m²). The dipole is unchecked. Where two metals' barriers were calculated to differ by 0.65 eV or more, the measured difference was typically a third of that, so a ranking of metals is the calculation's, and may not hold in real contacts. The 25 electron barriers that were calculated at 0.6 eV or less, with 1.5 eV or more for holes, were 0.5 eV too low on average. About a fifth of the library was added after this comparison: most of its magnets, ordered alloys and semimetals, every crystal of over 24 atoms, and those with Pr, Nd or a noble gas. Eleven electron barriers with those metals, seven of them Cr's, were then 0.77 eV off, or 0.43 without Cr on BN, which was 2.2 eV too low. Three more were stopped unfinished.", "properties": {"electron barrier": {"bar": "missed, with an error in a change of substrate of 0.63 eV, against a bar of 0.40 and 1.31 for predicting no change", "least_change_taken_as_resolved": "0.65 eV"}, "hole barrier": {"bar": "missed, with an error in a change of substrate of 0.80 eV, against a bar of 0.40 and 1.71 for predicting no change", "least_change_taken_as_resolved": "0.8 eV"}}, "failed": {"a barrier's change between two metals on one substrate": "an error of 0.44 eV, against a bar of 0.40 and 0.38 for predicting no change", "work of separation": "an error in a change of 1.04 J/m², against a bar of 0.45 and 0.54 for predicting no change"}}, "known_limit": "Against measurements of liquid metals on crystals with a gap, this method's works of separation did worse than predicting no change. They are those of ideal, clean faces, and can be many times the measured ones, above all on diamond, SiC and nitrides. Our DFT code often warns that a k-mesh, which is shifted off Γ, lacks the crystal's symmetry. For 107 bulk crystals with that warning, the HSE06 gaps were within 0.1 eV of VASP's. Its effect on the slabs is untested.", "warnings": ["Only those faces of SrBi₂Ta₂O₉ that have small cells were tried, so it may have one of lower energy.", "Nothing tests how far the two crystals would react in time, or whether this interface could be grown. Other faces, endings or oxygen contents can give very different values."], "caution": "Some of these results are doubtful; see the notes after them.", "substrate": {"formula": "SrBi2Ta2O9", "space_group": "Cmc2_1", "lattice_lengths_A": [24.755, 5.533, 5.518], "face": "(100)", "cells_in_the_ending": 1, "outer_planes_before_relaxing": "O₂, Bi₂ at 1.3 Å, O₂ at 2.3 Å (the cut goes through a plane of O₄, and leaves it partly filled, with O₂)", "on_the_relaxed_bare_face": "each element's outermost atom lies at a depth of 0.0 Å for O, 0.1 Å for Bi, 4.0 Å for Ta and 6.1 Å for Sr", "hse06_gap_eV": 3.74, "r2scan_rvv10_gap_without_spin_orbit_coupling_eV": 2.9, "spin_orbit_coupling_included": true, "bare_ionisation_energy_eV": 5.42, "bare_electron_affinity_eV": 1.69}, "film": {"formula": "ScGe2", "space_group": "Cmcm", "lattice_lengths_A": [3.868, 14.955, 3.777], "face": "(010)", "cells_in_the_ending": 1, "outer_planes_before_relaxing": "Sc, Ge at 0.7 Å, Ge at 2.4 Å", "on_the_relaxed_bare_face": "each element's outermost atom lies at a depth of 0.0 Å for Sc and 0.2 Å for Ge", "note": "The lattice lengths are the unstrained crystal's, and the bare levels the strained film's.", "bare_work_function_eV": 2.91}, "fit": "2 cells of ScGe₂(010) on 1 of SrBi₂Ta₂O₉(100), with [10-1] along [001], in 30.5 Å² and 80 atoms; the film is strained by +3.4% and +1.0% in the plane and −1.8% along its normal", "values": {"electron_barrier_eV": 0.87, "hole_barrier_eV": 2.86, "work_of_separation_J_per_m2": 2.43, "shortest_distance_across_A": 2.01, "interface_dipole_eV": 0.35}, "standard_errors": {}, "definitions": {"electron_barrier_eV": "The substrate's conduction edge less the Fermi level.", "hole_barrier_eV": "The Fermi level less the substrate's valence edge.", "work_of_separation_J_per_m2": "The energy to part the interface into two relaxed slabs, with the film still strained.", "shortest_distance_across_A": "The shortest distance between an atom of the substrate and one of the film.", "interface_dipole_eV": "How far joining raises the film's levels against the substrate's, from where a common vacuum level puts them."}, "search": ["the learned potential PET-MAD, with D3's dispersion, relaxed 32 placings of 2 pairs of endings, and has a work of separation of 2.44 J/m² for this one", "SrBi₂Ta₂O₉ ends, before relaxing and in one cell of its face, in O₂, Bi₂ at 1.3 Å, O₂ at 2.3 Å (the cut goes through a plane of O₄, and leaves it partly filled, with O₂)", "ScGe₂ ends, before relaxing and in one cell of its face, in Sc, Ge at 0.7 Å, Ge at 2.4 Å"], "other_endings": ["in the same DFT with ScGe₂ ending in Ge₂, Sc at 2.2 Å, Ge at 2.9 Å, which ranks 0.60 J/m² behind: electron barrier 1.03 eV, hole barrier 2.70 eV, dipole +2.21 eV and work of separation 1.77 J/m², with a bare work function of 4.93 eV for ScGe₂ and Ge–O nearest across (its joined cell's furthest atom, of Bi, moved 0.99 Å; less sure, for a rearranged bare slab)"], "bonding": "shortest distance across 2.01 Å (Sc–O, the film's atom first); contacts within 1.17 times their covalent radii and 0.7 Å of both atoms' shortest: Sc–O 13.1 per nm² at 2.01–2.06 Å", "structure": {"cell_A": [[5.518, 0.0, 0.0], [0.0, 5.533, 0.0], [0.0, 0.0, 53.76]], "symbols": "O O Bi Bi O O Ta Ta O O O O Sr Sr O O O O O O Ta Ta O O Bi Bi O O O O Bi Bi O O Ta Ta O O O O Sr Sr O O O O Ta Ta O O O O Bi Bi O O Ge Ge Sc Ge Ge Sc Ge Ge Sc Ge Ge Sc Ge Ge Sc Ge Ge Sc Ge Ge Sc Ge Ge Sc", "substrate_atoms": 56, "positions_from_the_learned_potential_A": [[1.39, 0.34, 7.43], [4.15, 5.21, 7.43], [5.3, 0.95, 8.54], [2.54, 4.6, 8.53], [2.87, 0.78, 9.84], [0.11, 4.76, 9.84], [2.83, 1.35, 11.64], [0.07, 4.18, 11.64], [4.29, 2.71, 11.58], [1.53, 2.82, 11.59], [1.44, 0.04, 12.1], [4.2, 5.49, 12.1], [2.79, 4.14, 13.72], [0.03, 1.39, 13.72], [0.13, 3.92, 13.72], [2.89, 1.61, 13.72], [4.17, 5.45, 15.43], [1.41, 0.08, 15.43], [1.6, 2.88, 15.82], [4.36, 2.65, 15.82], [0.07, 4.16, 15.82], [2.83, 1.37, 15.82], [0.15, 4.5, 17.67], [2.91, 1.03, 17.67], [2.55, 4.32, 18.66], [5.3, 1.22, 18.66], [1.3, 2.82, 19.88], [4.06, 2.71, 19.88], [4.06, 5.48, 19.94], [1.3, 0.05, 19.94], [5.3, 3.98, 21.15], [2.55, 1.55, 21.15], [2.91, 3.8, 22.15], [0.15, 1.73, 22.15], [2.83, 4.14, 24.0], [0.07, 1.39, 24.0], [4.36, 5.42, 24.0], [1.6, 0.12, 24.0], [1.41, 2.85, 24.38], [4.17, 2.68, 24.38], [2.79, 1.37, 26.1], [0.03, 4.16, 26.1], [0.13, 1.16, 26.1], [2.89, 4.38, 26.1], [4.2, 2.73, 27.85], [1.44, 2.79, 27.78], [0.08, 1.42, 28.18], [2.83, 4.18, 28.18], [1.52, 0.05, 28.08], [4.27, 5.5, 28.2], [0.28, 1.55, 30.08], [2.7, 3.84, 30.03], [2.5, 1.95, 31.05], [5.32, 5.21, 31.5], [3.9, 3.14, 32.49], [1.26, 3.02, 32.45], [1.2, 0.29, 46.33], [1.19, 3.06, 46.33], [5.33, 4.43, 44.1], [5.34, 1.67, 43.62], [1.2, 3.05, 41.88], [1.2, 0.29, 41.22], [2.58, 4.44, 39.05], [5.34, 4.43, 39.03], [3.96, 0.27, 36.9], [1.19, 0.29, 36.41], [5.34, 4.69, 34.63], [2.54, 4.16, 33.59], [3.96, 3.05, 46.33], [3.95, 0.29, 46.33], [2.58, 1.67, 44.1], [2.58, 4.44, 43.62], [3.96, 0.29, 41.88], [3.96, 3.05, 41.22], [5.34, 1.67, 39.05], [2.58, 1.66, 39.03], [1.2, 3.06, 36.84], [3.96, 3.05, 36.08], [2.54, 1.49, 34.69], [5.3, 2.09, 33.48]], "relaxed_positions_A": [[1.39, 0.34, 7.43], [4.15, 5.21, 7.43], [5.3, 0.95, 8.54], [2.54, 4.6, 8.53], [2.87, 0.78, 9.84], [0.11, 4.76, 9.84], [2.83, 1.35, 11.64], [0.07, 4.18, 11.64], [4.29, 2.71, 11.58], [1.53, 2.82, 11.59], [1.44, 0.04, 12.1], [4.2, 5.49, 12.1], [2.79, 4.14, 13.72], [0.03, 1.39, 13.72], [0.13, 3.92, 13.72], [2.89, 1.61, 13.72], [4.17, 5.45, 15.43], [1.41, 0.08, 15.43], [1.6, 2.88, 15.82], [4.36, 2.65, 15.82], [0.07, 4.16, 15.82], [2.83, 1.37, 15.82], [0.15, 4.5, 17.67], [2.91, 1.03, 17.67], [2.55, 4.32, 18.66], [5.3, 1.22, 18.66], [1.3, 2.82, 19.88], [4.06, 2.71, 19.88], [4.06, 5.48, 19.94], [1.3, 0.05, 19.94], [5.3, 3.98, 21.15], [2.55, 1.55, 21.15], [2.91, 3.8, 22.15], [0.15, 1.73, 22.15], [2.83, 4.14, 24.0], [0.07, 1.39, 24.0], [4.36, 5.42, 24.0], [1.6, 0.12, 24.0], [1.41, 2.85, 24.38], [4.17, 2.68, 24.38], [2.79, 1.37, 26.1], [0.03, 4.16, 26.1], [0.13, 1.16, 26.1], [2.89, 4.38, 26.1], [4.19, 2.73, 27.84], [1.44, 2.81, 27.79], [0.08, 1.42, 28.18], [2.83, 4.18, 28.18], [1.54, 0.07, 28.1], [4.29, 5.5, 28.19], [0.27, 1.56, 30.08], [2.72, 3.84, 30.02], [2.49, 1.95, 31.02], [5.4, 5.2, 31.48], [3.9, 3.03, 32.49], [1.24, 2.99, 32.42], [1.19, 0.27, 46.42], [1.18, 3.04, 46.43], [5.32, 4.42, 44.2], [5.32, 1.65, 43.72], [1.18, 3.04, 41.98], [1.18, 0.27, 41.32], [2.56, 4.42, 39.15], [5.33, 4.41, 39.13], [3.95, 0.25, 36.95], [1.19, 0.27, 36.46], [5.34, 4.63, 34.72], [2.54, 4.13, 33.53], [3.95, 3.03, 46.42], [3.94, 0.27, 46.43], [2.56, 1.65, 44.2], [2.56, 4.42, 43.72], [3.94, 0.27, 41.98], [3.94, 3.04, 41.32], [5.32, 1.65, 39.15], [2.57, 1.65, 39.13], [1.21, 3.04, 36.94], [3.94, 3.03, 36.16], [2.54, 1.46, 34.73], [5.32, 2.04, 33.5]], "largest_force_eV_per_A": 0.051}, "notes_on_the_results": {"warnings": ["SrBi₂Ta₂O₉'s bare levels, and so the dipole, are those of its partly filled plane, and may be far from a real surface's. So may the line-up, where the crystals hardly bond.", "The joined cell has rearranged, moving an atom of Bi in SrBi₂Ta₂O₉ by 1.3 Å, and another search could end elsewhere.", "Alone, the slab of SrBi₂Ta₂O₉ has rearranged, moving an atom of Bi by 2.5 Å. Its bare levels are that slab's, and the work is measured against it."]}, "run_times": ["structure search with the learned potential PET-MAD and D3 (80 atoms): 196 s on 16 vCPUs (Intel Xeon).", "r²SCAN+rVV10 potentials and edges of a bulk crystal in our DFT code (28 atoms): 16 s on 16 vCPUs (AMD EPYC).", "HSE06 band edges of a bulk crystal in our DFT code (28 atoms): 33 s on 60 vCPUs (AMD EPYC).", "r²SCAN+rVV10 relaxation of a slab in our DFT code, 5 runs (24 to 80 atoms): 50 to 233 s each on 16 vCPUs (AMD EPYC).", "r²SCAN+rVV10 single point of a slab in our DFT code, 5 runs (24 to 80 atoms): 16 to 169 s each on 16 vCPUs (AMD EPYC)."]}